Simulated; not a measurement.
{"formula": "Sc6NbTe2", "space_group": "P-62m", "property": "Bader charges", "method": {"name": "r²SCAN, with Bader's analysis of the density", "program": "our DFT code", "known_error": "In our tests on over 100 crystals, our DFT code's and VASP's mean charges of an element differed by 0.01 e in the median, and by about 0.3 e at most, in perchlorates, where our DFT code's match a calculation with all the electrons."}, "notes": ["Sites are numbered by element in the order of the structure's list, and are given only where an element's atoms differ by 0.05 e or more.", "A Bader charge is not an oxidation state: in a salt it's usually smaller, and in an alloy it also counts how the atoms share the space.", "Our own script averages the atoms' charges, and gives any maximum of the density on a bond between two like atoms of a non-metal or metalloid to those atoms.", "Electrons between the atoms, as in an electride, count as an atom's unless the density has a maximum there.", "The values leave out spin–orbit coupling."], "values": {"mean_charges_e": {"Sc": 1.2, "Nb": -3.62, "Te": -1.78}, "charges_of_unlike_sites_e": {"Sc1": 1.25, "Sc2": 1.14}, "mean_basin_volumes_Å3": {"Sc": 14.6, "Nb": 45.2, "Te": 38.8}}, "structure": {"cell": {"a": 7.688, "c": 4.106}, "sites": [["Sc", "3f", 0.395, 0, 0], ["Sc", "3g", 0.7622, 0, 0.5], ["Nb", "1a", 0, 0, 0], ["Te", "2d", "1/3", "2/3", 0.5]], "relaxed_in": "r²SCAN", "starting_structure": "a guess, made by putting other elements into another crystal's structure, and relaxing or resizing it with learned potentials"}, "ground_state": {"method": "r²SCAN", "program": "our DFT code", "energy_above_hull_meV_per_atom": 16, "magnetic_order": "none"}, "run_times": {"this_property": ["Our DFT code, r²SCAN single point with Bader charges (9 atoms, 588 k-points): 39 s on 4 vCPUs (AMD EPYC)."]}}